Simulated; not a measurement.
{"material": "I-4 ZnAl₂Se₄(001) on P-3m1 Er₂O₂Se(01-11)", "family": "junctions of semiconductors and insulators", "design": {"substrate": "Er2O2Se", "film": "ZnAl2Se4", "fit": 1}, "method": "One abrupt interface between two stoichiometric slabs in vacuum, at 0 K, with the film strained to the substrate. Indices are on the axes of each space group's standard setting. Each crystal was relaxed beforehand in r²SCAN+rVV10 in VASP. The learned potential PET-MAD ranked its faces and endings, and with D3 chose the arrangement, and but for magnetic metals and some other magnets set the film's thinning and inner displacements and each slab's far face, which DFT holds as they are. r²SCAN+rVV10 in our DFT code (PAW, 480 eV, dipole correction) relaxed up to 6 Å on each side of the interface, and the same atoms of each slab alone, for up to three pairs of endings. The values are those of the pair with the highest work of separation less the cost of its two cuts, which is the potential's less what the bare slabs gain in DFT. Band edges are those of the unstrained bulk crystals in HSE06, plus any spin–orbit shift from r²SCAN in VASP, lined up by the atoms' potentials in each slab's middle, and followed to the interface along any field there.", "check_against_measurements": {"summary": "The valence offsets were compared with published measurements on 103 pairs, whatever face was measured, and the conduction offsets on 40, many of them derived from measured gaps. They were 0.91 and 0.93 eV off (root mean square). Half of the valence offsets were within 0.38 eV, but 19 missed by over 1 eV, and the worst by 3.9 eV. Sorted afterwards, those with a face that is said to be made neutral by a partly filled plane, or with a warning of a field, did no better than predicting no change, and those with a gap of over 6 eV were about 1.2 eV off. The work and the dipole are unchecked. About a fifth of the library was added after this comparison: most of its magnets, ordered alloys and semimetals, every crystal of over 24 atoms, and those with Pr, Nd or a noble gas.", "properties": {"valence offset": {"bar": "missed, with a mean error in a change of 0.92 eV, against a bar of 0.35 and 1.76 for predicting no change", "least_change_taken_as_resolved": "0.95 eV"}, "conduction offset": {"bar": "missed, with a mean error in a change of 0.70 eV, against a bar of 0.35 and 1.42 for predicting no change", "least_change_taken_as_resolved": "0.95 eV"}}}, "known_limit": "Where our DFT code holds a lanthanide's 4f shell in the core, it uses pslibrary's PAW files with an added f projector. That projector was set by agreement with VASP, so a repeat in VASP isn't wholly independent. Our DFT code often warns that a k-mesh, which is shifted off Γ, lacks the crystal's symmetry. For 107 bulk crystals with that warning, the HSE06 gaps were within 0.1 eV of VASP's. Its effect on the slabs is untested.", "warnings": ["The 4f electrons of Er are held in the core, as for a trivalent atom, by pslibrary's PAW files with an added f projector that was set by agreement with VASP.", "Nothing tests how far the two crystals would react in time, or whether this interface could be grown. Other faces, endings or oxygen contents can give very different values."], "caution": "Some of these results are doubtful; see the notes after them.", "substrate": {"formula": "Er2O2Se", "space_group": "P-3m1", "lattice_lengths_A": [3.767, 3.767, 6.712], "face": "(01-11)", "cells_in_the_ending": 1, "outer_planes_before_relaxing": "O, Er₂Se at 0.9 Å, O at 1.7 Å, O at 2.9 Å", "on_the_relaxed_bare_face": "each element's outermost atom lies at a depth of 0.0 Å for O, 0.4 Å for Se and 0.6 Å for Er", "hse06_gap_eV": 2.97, "r2scan_rvv10_gap_without_spin_orbit_coupling_eV": 2.5, "spin_orbit_coupling_included": true, "bare_ionisation_energy_eV": 5.29, "bare_electron_affinity_eV": 2.32}, "film": {"formula": "ZnAl2Se4", "space_group": "I-4", "lattice_lengths_A": [5.543, 5.543, 10.852], "face": "(001)", "cells_in_the_ending": 2, "outer_planes_before_relaxing": "Al, Se₄ at 1.3 Å, Zn₂Al₂ at 2.7 Å", "on_the_relaxed_bare_face": "each element's outermost atom lies at a depth of 0.0 Å for Se, 0.8 Å for Al and 1.1 Å for Zn", "note": "The lattice lengths are the unstrained crystal's, and the bare levels the strained film's.", "hse06_gap_eV": 3.23, "r2scan_rvv10_gap_without_spin_orbit_coupling_eV": 2.89, "spin_orbit_coupling_included": true, "bare_ionisation_energy_eV": 6.96, "bare_electron_affinity_eV": 3.73}, "fit": "4 cells of ZnAl₂Se₄(001) on 4 of Er₂O₂Se(01-11), with [1-10] along [2-1-10], in 112.5 Å² and 252 atoms; the film is strained by −3.9% and −4.8% in the plane and +4.3% along its normal", "values": {"valence_offset_eV": -0.69, "conduction_offset_eV": -0.44, "work_of_separation_J_per_m2": 0.85, "shortest_distance_across_A": 1.74, "interface_dipole_eV": 0.97, "alignment": "staggered (type II), with the lower conduction edge in ZnAl₂Se₄ and the higher valence edge in Er₂O₂Se"}, "standard_errors": {}, "definitions": {"valence_offset_eV": "The film's valence edge less the substrate's.", "conduction_offset_eV": "The film's conduction edge less the substrate's.", "work_of_separation_J_per_m2": "The energy to part the interface into two relaxed slabs, with the film still strained.", "shortest_distance_across_A": "The shortest distance between an atom of the substrate and one of the film.", "interface_dipole_eV": "How far joining raises the film's levels against the substrate's, from where a common vacuum level puts them."}, "search": ["the learned potential PET-MAD, with D3's dispersion, relaxed 32 placings, and has a work of separation of 0.95 J/m² for this one", "Er₂O₂Se ends, before relaxing and in one cell of its face, in O, Er₂Se at 0.9 Å, O at 1.7 Å, O at 2.9 Å", "ZnAl₂Se₄(001) is made neutral by a partly filled outer plane, and ends, before relaxing and in 2 cells of its face, in Al, Se₄ at 1.3 Å, Zn₂Al₂ at 2.7 Å", "the potential has no spin, and was given Y in place of Er"], "other_endings": [], "bonding": "shortest distance across 1.74 Å (Al–O, the film's atom first); contacts within 1.17 times their covalent radii and 0.7 Å of both atoms' shortest: Al–O 1.8 per nm² at 1.74 Å, Se–Er 7.1 per nm² at 3.10–3.43 Å", "structure": {"cell_A": [[-7.534, 0.0, 0.0], [0.0, -14.925, 0.0], [0.0, 0.0, 56.0]], "symbols": "O Er Se Er O O Er Se Er O O Er Se Er O O Er Se Er O O Er Se Er O O Er Se Er O O Er Se Er O O Er Se Er O O Er Se Er O O Er Se Er O O Er Se Er O O Er Se Er O O Er Se Er O O Er Se Er O O Er Se Er O O Er Se Er O O Er Se Er O O Er Se Er O O Er Se Er O O Er Se Er O O Er Se Er O O Er Se Er O O Er Se Er O O Er Se Er O O Er Se Er O O Er Se Er O O Er Se Er O O Er Se Er O Al Se Se Se Se Zn Al Zn Al Se Se Se Se Al Al Se Se Se Se Zn Al Zn Al Se Se Se Se Al Al Se Se Se Se Zn Al Zn Al Se Se Se Se Al Al Se Se Se Se Zn Al Zn Al Se Se Se Se Al Al Se Se Se Se Zn Al Zn Al Se Se Se Se Al Al Se Se Se Se Zn Al Zn Al Se Se Se Se Al Al Se Se Se Se Zn Al Zn Al Se Se Se Se Al Al Se Se Se Se Zn Al Zn Al Se Se Se Se Al", "substrate_atoms": 140, "positions_from_the_learned_potential_A": [[-3.77, -3.04, 7.15], [-1.88, -4.03, 7.76], [-3.77, -6.37, 7.63], [-3.77, -1.1, 8.13], [-1.88, -2.05, 8.87], [-1.88, -4.58, 9.96], [-3.77, -5.57, 10.71], [-3.77, -0.31, 10.9], [-1.88, -2.56, 11.04], [-3.77, -3.56, 11.75], [-3.77, -6.01, 13.01], [-1.88, -6.98, 13.74], [-1.88, -1.76, 13.86], [-3.77, -3.99, 13.99], [-1.88, -4.97, 14.72], [-1.88, -7.43, 15.94], [-1.88, -0.95, 16.68], [-3.77, -3.18, 16.8], [-1.88, -5.42, 16.92], [-3.77, -6.4, 17.66], [-1.88, -1.4, 18.88], [-3.77, -2.37, 19.61], [-1.88, -4.61, 19.73], [-3.77, -6.85, 19.86], [-3.77, -0.36, 20.59], [-3.78, -2.82, 21.84], [-1.91, -3.82, 22.59], [-3.77, -6.05, 22.72], [-3.78, -0.8, 22.87], [-1.9, -1.8, 23.62], [-2.01, -4.29, 24.81], [-3.81, -5.32, 25.52], [-5.61, -7.51, 25.81], [-1.91, -2.26, 25.83], [-3.94, -3.26, 26.6], [-1.88, -10.51, 7.15], [-0.0, -11.5, 7.76], [-1.88, -13.84, 7.63], [-1.89, -8.56, 8.13], [-0.0, -9.51, 8.87], [-7.53, -12.04, 9.96], [-1.88, -13.03, 10.71], [-1.88, -7.78, 10.9], [-7.53, -10.02, 11.04], [-1.88, -11.02, 11.75], [-1.88, -13.47, 13.01], [-7.53, -14.45, 13.74], [-7.53, -9.22, 13.86], [-1.88, -11.46, 13.99], [-7.53, -12.43, 14.72], [-0.0, -14.9, 15.94], [-7.53, -8.41, 16.68], [-1.88, -10.65, 16.8], [-0.0, -12.88, 16.92], [-1.88, -13.86, 17.66], [-0.0, -8.86, 18.88], [-1.88, -9.84, 19.61], [-7.53, -12.07, 19.73], [-1.88, -14.31, 19.86], [-1.88, -7.82, 20.59], [-1.86, -10.29, 21.84], [-7.51, -11.28, 22.6], [-1.88, -13.5, 22.75], [-1.86, -8.26, 22.86], [-7.51, -9.26, 23.62], [-7.4, -11.75, 24.82], [-1.86, -12.68, 25.58], [-3.79, -0.04, 25.83], [-7.49, -9.71, 25.84], [-1.81, -10.66, 26.29], [-0.0, -3.04, 7.15], [-5.65, -4.03, 7.76], [-7.53, -6.37, 7.63], [-0.0, -1.1, 8.13], [-5.65, -2.05, 8.87], [-5.65, -4.58, 9.96], [-0.0, -5.57, 10.71], [-7.53, -0.31, 10.9], [-5.65, -2.56, 11.04], [-7.53, -3.56, 11.75], [-0.0, -6.01, 13.01], [-5.65, -6.98, 13.74], [-5.65, -1.76, 13.86], [-0.0, -3.99, 13.99], [-5.65, -4.97, 14.72], [-5.65, -7.43, 15.94], [-5.65, -0.95, 16.68], [-7.53, -3.18, 16.8], [-5.65, -5.42, 16.92], [-7.53, -6.4, 17.66], [-5.65, -1.4, 18.88], [-7.53, -2.37, 19.61], [-5.65, -4.61, 19.73], [-0.0, -6.85, 19.86], [-7.53, -0.36, 20.59], [-0.03, -2.83, 21.84], [-5.67, -3.82, 22.57], [-0.01, -6.04, 22.75], [-0.03, -0.8, 22.85], [-5.68, -1.79, 23.57], [-5.64, -4.3, 24.77], [-0.02, -5.23, 25.59], [-1.84, -7.45, 25.82], [-5.79, -2.22, 25.74], [-0.07, -3.21, 26.31], [-5.65, -10.51, 7.15], [-3.77, -11.5, 7.76], [-5.65, -13.84, 7.63], [-5.65, -8.56, 8.13], [-3.77, -9.51, 8.87], [-3.77, -12.04, 9.96], [-5.65, -13.03, 10.71], [-5.65, -7.78, 10.9], [-3.77, -10.02, 11.04], [-5.65, -11.02, 11.75], [-5.65, -13.47, 13.01], [-3.77, -14.45, 13.74], [-3.77, -9.22, 13.86], [-5.65, -11.46, 13.99], [-3.77, -12.43, 14.72], [-3.77, -14.9, 15.94], [-3.77, -8.41, 16.68], [-5.65, -10.65, 16.8], [-3.77, -12.88, 16.92], [-5.65, -13.86, 17.66], [-3.77, -8.86, 18.88], [-5.65, -9.84, 19.61], [-3.77, -12.07, 19.73], [-5.65, -14.31, 19.86], [-5.65, -7.82, 20.59], [-5.64, -10.29, 21.85], [-3.75, -11.28, 22.57], [-5.65, -13.52, 22.72], [-5.64, -8.26, 22.87], [-3.74, -9.25, 23.58], [-3.78, -11.76, 24.77], [-5.61, -12.79, 25.53], [-0.06, -14.92, 25.8], [-3.64, -9.69, 25.76], [-5.49, -10.77, 26.64], [-6.43, -5.53, 48.63], [-0.73, -14.79, 48.85], [-4.74, -7.38, 48.85], [-4.79, -3.61, 48.79], [-0.63, -3.65, 48.79], [-6.54, -7.72, 47.23], [-2.73, -14.69, 47.46], [-2.72, -3.75, 47.49], [-6.5, -3.32, 47.16], [-2.81, -1.72, 46.04], [-2.61, -5.51, 45.81], [-6.6, -5.44, 45.92], [-6.34, -1.75, 45.46], [-4.62, -5.47, 44.53], [-1.0, -1.73, 44.49], [-4.7, -14.89, 43.15], [-0.87, -7.22, 43.15], [-0.93, -3.7, 43.15], [-4.64, -3.49, 43.15], [-2.78, -14.79, 41.66], [-6.55, -7.33, 41.66], [-6.55, -3.6, 41.66], [-2.78, -3.6, 41.66], [-6.66, -1.7, 40.15], [-6.45, -5.5, 40.16], [-2.89, -5.43, 40.15], [-2.68, -1.76, 40.16], [-0.9, -5.46, 38.83], [-4.67, -1.73, 38.83], [-0.93, -14.89, 37.49], [-4.64, -7.22, 37.49], [-4.7, -3.7, 37.49], [-0.87, -3.49, 37.49], [-6.55, -14.79, 36.0], [-2.78, -14.79, 36.0], [-2.78, -3.6, 36.0], [-6.55, -3.6, 36.0], [-2.89, -1.7, 34.49], [-2.68, -5.5, 34.49], [-6.66, -5.43, 34.49], [-6.45, -1.76, 34.49], [-4.68, -5.48, 33.17], [-0.86, -1.67, 33.16], [-4.45, -14.9, 31.82], [-1.14, -7.26, 31.67], [-0.7, -3.78, 32.02], [-4.52, -3.51, 31.83], [-3.18, -7.28, 30.26], [-6.19, -14.8, 30.24], [-6.49, -3.77, 30.33], [-2.49, -3.69, 30.55], [-6.1, -1.86, 28.82], [-6.68, -5.5, 28.69], [-2.91, -5.29, 28.83], [-2.21, -1.84, 29.03], [-4.08, -3.13, 28.34], [-6.43, -12.99, 48.63], [-0.73, -7.33, 48.85], [-4.74, -14.84, 48.85], [-4.79, -11.08, 48.79], [-0.63, -11.12, 48.79], [-6.54, -0.25, 47.23], [-2.73, -7.22, 47.46], [-2.72, -11.21, 47.49], [-6.5, -10.78, 47.16], [-2.81, -9.18, 46.04], [-2.61, -12.97, 45.81], [-6.6, -12.91, 45.92], [-6.34, -9.21, 45.46], [-4.62, -12.93, 44.53], [-1.0, -9.19, 44.49], [-4.7, -7.43, 43.15], [-0.87, -14.69, 43.15], [-0.93, -11.16, 43.15], [-4.64, -10.95, 43.15], [-2.78, -7.33, 41.66], [-6.55, -14.79, 41.66], [-6.55, -11.06, 41.66], [-2.78, -11.06, 41.66], [-6.66, -9.16, 40.15], [-6.45, -12.96, 40.16], [-2.89, -12.9, 40.15], [-2.68, -9.23, 40.16], [-0.9, -12.93, 38.83], [-4.67, -9.19, 38.83], [-0.93, -7.43, 37.49], [-4.64, -14.69, 37.49], [-4.7, -11.16, 37.49], [-0.87, -10.95, 37.49], [-6.55, -7.33, 36.0], [-2.78, -7.33, 36.0], [-2.78, -11.06, 36.0], [-6.55, -11.06, 36.0], [-2.89, -9.16, 34.49], [-2.68, -12.96, 34.49], [-6.66, -12.9, 34.49], [-6.45, -9.23, 34.49], [-4.66, -12.94, 33.17], [-0.93, -9.14, 33.16], [-4.98, -7.44, 31.81], [-0.62, -14.72, 31.66], [-1.16, -11.24, 31.99], [-4.72, -10.99, 31.81], [-2.61, -14.64, 30.2], [-6.77, -7.27, 30.19], [-6.82, -11.23, 30.6], [-2.83, -11.13, 30.29], [-7.21, -9.33, 29.0], [-6.54, -12.88, 28.8], [-2.76, -12.82, 28.68], [-3.37, -9.31, 28.84], [-5.34, -10.69, 28.38]], "relaxed_positions_A": [[-3.77, -3.04, 7.15], [-1.88, -4.03, 7.76], [-3.77, -6.37, 7.63], [-3.77, -1.1, 8.13], [-1.88, -2.05, 8.87], [-1.88, -4.58, 9.96], [-3.77, -5.57, 10.71], [-3.77, -0.31, 10.9], [-1.88, -2.56, 11.04], [-3.77, -3.56, 11.75], [-3.77, -6.01, 13.01], [-1.88, -6.98, 13.74], [-1.88, -1.76, 13.86], [-3.77, -3.99, 13.99], [-1.88, -4.97, 14.72], [-1.88, -7.43, 15.94], [-1.88, -0.95, 16.68], [-3.77, -3.18, 16.8], [-1.88, -5.42, 16.92], [-3.77, -6.4, 17.66], [-1.88, -1.4, 18.88], [-3.77, -2.37, 19.61], [-1.88, -4.61, 19.73], [-3.77, -6.85, 19.86], [-3.77, -0.36, 20.59], [-3.78, -2.82, 21.81], [-1.91, -3.8, 22.54], [-3.77, -6.05, 22.67], [-3.78, -0.81, 22.82], [-1.9, -1.8, 23.54], [-2.02, -4.28, 24.72], [-3.81, -5.31, 25.42], [-5.61, -7.51, 25.72], [-1.91, -2.26, 25.71], [-3.94, -3.26, 26.48], [-1.88, -10.51, 7.15], [-0.0, -11.5, 7.76], [-1.88, -13.84, 7.63], [-1.89, -8.56, 8.13], [-0.0, -9.51, 8.87], [-7.53, -12.04, 9.96], [-1.88, -13.03, 10.71], [-1.88, -7.78, 10.9], [-7.53, -10.02, 11.04], [-1.88, -11.02, 11.75], [-1.88, -13.47, 13.01], [-7.53, -14.45, 13.74], [-7.53, -9.22, 13.86], [-1.88, -11.46, 13.99], [-7.53, -12.43, 14.72], [0.0, -14.9, 15.94], [-7.53, -8.41, 16.68], [-1.88, -10.65, 16.8], [0.0, -12.88, 16.92], [-1.88, -13.86, 17.66], [0.0, -8.86, 18.88], [-1.88, -9.84, 19.61], [-7.53, -12.07, 19.73], [-1.88, -14.31, 19.86], [-1.88, -7.82, 20.59], [-1.86, -10.29, 21.81], [-7.51, -11.26, 22.55], [-1.88, -13.49, 22.69], [-1.86, -8.27, 22.81], [-7.51, -9.26, 23.54], [-7.39, -11.74, 24.73], [-1.86, -12.67, 25.46], [-3.8, -0.05, 25.74], [-7.5, -9.72, 25.71], [-1.81, -10.66, 26.12], [-0.0, -3.04, 7.15], [-5.65, -4.03, 7.76], [-7.53, -6.37, 7.63], [-0.0, -1.1, 8.13], [-5.65, -2.05, 8.87], [-5.65, -4.58, 9.96], [-0.0, -5.57, 10.71], [-7.53, -0.31, 10.9], [-5.65, -2.56, 11.04], [-7.53, -3.56, 11.75], [0.0, -6.01, 13.01], [-5.65, -6.98, 13.74], [-5.65, -1.76, 13.86], [0.0, -3.99, 13.99], [-5.65, -4.97, 14.72], [-5.65, -7.43, 15.94], [-5.65, -0.95, 16.68], [-7.53, -3.18, 16.8], [-5.65, -5.42, 16.92], [-7.53, -6.4, 17.66], [-5.65, -1.4, 18.88], [-7.53, -2.37, 19.61], [-5.65, -4.61, 19.73], [0.0, -6.85, 19.86], [-7.53, -0.36, 20.59], [-0.03, -2.83, 21.81], [-5.67, -3.81, 22.52], [-0.01, -6.03, 22.69], [-0.03, -0.81, 22.81], [-5.68, -1.79, 23.49], [-5.64, -4.29, 24.68], [-0.02, -5.22, 25.47], [-1.84, -7.45, 25.73], [-5.79, -2.23, 25.64], [-0.07, -3.21, 26.14], [-5.65, -10.51, 7.15], [-3.77, -11.5, 7.76], [-5.65, -13.84, 7.63], [-5.65, -8.56, 8.13], [-3.77, -9.51, 8.87], [-3.77, -12.04, 9.96], [-5.65, -13.03, 10.71], [-5.65, -7.78, 10.9], [-3.77, -10.02, 11.04], [-5.65, -11.02, 11.75], [-5.65, -13.47, 13.01], [-3.77, -14.45, 13.74], [-3.77, -9.22, 13.86], [-5.65, -11.46, 13.99], [-3.77, -12.43, 14.72], [-3.77, -14.9, 15.94], [-3.77, -8.41, 16.68], [-5.65, -10.65, 16.8], [-3.77, -12.88, 16.92], [-5.65, -13.86, 17.66], [-3.77, -8.86, 18.88], [-5.65, -9.84, 19.61], [-3.77, -12.07, 19.73], [-5.65, -14.31, 19.86], [-5.65, -7.82, 20.59], [-5.64, -10.29, 21.81], [-3.75, -11.27, 22.52], [-5.65, -13.52, 22.67], [-5.64, -8.27, 22.82], [-3.74, -9.25, 23.5], [-3.79, -11.76, 24.69], [-5.61, -12.78, 25.43], [-0.06, -14.92, 25.71], [-3.64, -9.71, 25.65], [-5.5, -10.75, 26.51], [-6.43, -5.53, 48.54], [-0.73, -14.79, 48.76], [-4.73, -7.38, 48.75], [-4.79, -3.61, 48.69], [-0.63, -3.65, 48.69], [-6.54, -7.71, 47.14], [-2.73, -14.68, 47.37], [-2.71, -3.75, 47.4], [-6.49, -3.32, 47.07], [-2.81, -1.72, 45.94], [-2.61, -5.51, 45.71], [-6.6, -5.44, 45.83], [-6.34, -1.75, 45.37], [-4.62, -5.47, 44.44], [-1.0, -1.73, 44.4], [-4.69, -14.89, 43.06], [-0.87, -7.22, 43.06], [-0.93, -3.7, 43.06], [-4.64, -3.49, 43.06], [-2.78, -14.79, 41.57], [-6.55, -7.33, 41.57], [-6.55, -3.59, 41.57], [-2.78, -3.6, 41.57], [-6.65, -1.7, 40.06], [-6.44, -5.49, 40.06], [-2.89, -5.43, 40.06], [-2.68, -1.76, 40.06], [-0.9, -5.46, 38.74], [-4.66, -1.73, 38.74], [-0.93, -14.89, 37.39], [-4.64, -7.22, 37.4], [-4.69, -3.7, 37.39], [-0.87, -3.49, 37.4], [-6.55, -14.79, 35.9], [-2.78, -14.79, 35.91], [-2.78, -3.59, 35.9], [-6.55, -3.6, 35.91], [-2.89, -1.7, 34.4], [-2.68, -5.49, 34.4], [-6.65, -5.43, 34.4], [-6.44, -1.76, 34.4], [-4.68, -5.48, 33.07], [-0.86, -1.66, 33.05], [-4.43, -14.9, 31.7], [-1.16, -7.25, 31.56], [-0.7, -3.78, 31.93], [-4.51, -3.51, 31.75], [-3.21, -7.28, 30.14], [-6.17, -14.78, 30.11], [-6.48, -3.76, 30.23], [-2.48, -3.69, 30.45], [-6.09, -1.85, 28.71], [-6.71, -5.47, 28.57], [-2.91, -5.27, 28.72], [-2.18, -1.84, 28.92], [-4.06, -3.1, 28.2], [-6.43, -12.99, 48.54], [-0.73, -7.32, 48.76], [-4.73, -14.84, 48.75], [-4.79, -11.07, 48.69], [-0.63, -11.11, 48.69], [-6.54, -0.25, 47.14], [-2.73, -7.22, 47.37], [-2.71, -11.21, 47.4], [-6.49, -10.78, 47.07], [-2.81, -9.18, 45.94], [-2.61, -12.97, 45.71], [-6.6, -12.9, 45.83], [-6.34, -9.21, 45.37], [-4.62, -12.93, 44.44], [-1.0, -9.19, 44.4], [-4.69, -7.43, 43.06], [-0.87, -14.68, 43.06], [-0.93, -11.16, 43.06], [-4.64, -10.95, 43.06], [-2.78, -7.33, 41.57], [-6.55, -14.79, 41.57], [-6.55, -11.06, 41.57], [-2.78, -11.06, 41.57], [-6.65, -9.16, 40.06], [-6.44, -12.95, 40.06], [-2.89, -12.89, 40.06], [-2.68, -9.22, 40.06], [-0.9, -12.92, 38.74], [-4.66, -9.19, 38.74], [-0.93, -7.43, 37.39], [-4.64, -14.68, 37.4], [-4.69, -11.16, 37.39], [-0.87, -10.95, 37.4], [-6.55, -7.33, 35.9], [-2.78, -7.33, 35.91], [-2.78, -11.06, 35.9], [-6.55, -11.06, 35.91], [-2.89, -9.16, 34.4], [-2.68, -12.95, 34.4], [-6.65, -12.89, 34.4], [-6.44, -9.22, 34.4], [-4.66, -12.94, 33.07], [-0.93, -9.14, 33.05], [-5.01, -7.44, 31.7], [-0.6, -14.71, 31.55], [-1.16, -11.24, 31.9], [-4.7, -10.98, 31.73], [-2.59, -14.63, 30.09], [-6.79, -7.25, 30.06], [-6.81, -11.2, 30.51], [-2.83, -11.13, 30.18], [-7.24, -9.32, 28.88], [-6.54, -12.86, 28.68], [-2.72, -12.81, 28.55], [-3.38, -9.32, 28.71], [-5.36, -10.67, 28.24]], "largest_force_eV_per_A": 0.028}, "notes_on_the_results": {"warnings": ["ZnAl₂Se₄'s bare levels, and so the dipole, are those of its partly filled plane, and may be far from a real surface's. So may the line-up, where the crystals hardly bond.", "The joined cell has rearranged, moving an atom of Al in ZnAl₂Se₄ by 1.8 Å, and another search could end elsewhere.", "Alone, the slab of ZnAl₂Se₄ has rearranged, moving an atom of Al by 3.3 Å. Its bare levels are that slab's, and the work is measured against it."]}, "run_times": ["structure search with the learned potential PET-MAD and D3 (252 atoms): 788 s on 16 vCPUs (AMD EPYC).", "r²SCAN+rVV10 potentials and edges of a bulk crystal in our DFT code, 2 runs (5 to 7 atoms): 4 to 7 s each on 16 vCPUs (AMD EPYC).", "HSE06 band edges of a bulk crystal in our DFT code (5 atoms): 28 s on 16 vCPUs (AMD EPYC).", "HSE06 band edges of a bulk crystal in our DFT code (7 atoms): 12 s on 16 vCPUs (AMD EPYC).", "r²SCAN+rVV10 relaxation of a slab in our DFT code, 3 runs (112 to 252 atoms): 455 to 1,910 s each on 16 vCPUs (Intel Xeon).", "r²SCAN+rVV10 single point of a slab in our DFT code, 3 runs (112 to 252 atoms): 117 to 1,563 s each on 16 vCPUs (Intel Xeon)."]}